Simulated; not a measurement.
{"material": "R-3 Te₄O₉(0001) on P6₃/mmc BN(0001)", "family": "junctions of semiconductors and insulators", "design": {"substrate": "BN", "film": "Te4O9", "fit": 1}, "method": "One abrupt interface between two stoichiometric slabs in vacuum, at 0 K, with the film strained to the substrate. Indices are on the axes of each space group's standard setting. Each crystal was relaxed beforehand in r²SCAN+rVV10 in VASP. The learned potential PET-MAD ranked its faces and endings, and with D3 chose the arrangement, and but for magnetic metals and some other magnets set the film's thinning and inner displacements and each slab's far face, which DFT holds as they are. r²SCAN+rVV10 in our DFT code (PAW, 480 eV, dipole correction) relaxed up to 6 Å on each side of the interface, and the same atoms of each slab alone, for up to three pairs of endings. The values are those of the pair with the highest work of separation less the cost of its two cuts, which is the potential's less what the bare slabs gain in DFT. Band edges are those of the unstrained bulk crystals in HSE06, plus any spin–orbit shift from r²SCAN in VASP, lined up by the atoms' potentials in each slab's middle, and followed to the interface along any field there.", "check_against_measurements": {"summary": "The valence offsets were compared with published measurements on 103 pairs, whatever face was measured, and the conduction offsets on 40, many of them derived from measured gaps. They were 0.91 and 0.93 eV off (root mean square). Half of the valence offsets were within 0.38 eV, but 19 missed by over 1 eV, and the worst by 3.9 eV. Sorted afterwards, those with a face that is said to be made neutral by a partly filled plane, or with a warning of a field, did no better than predicting no change, and those with a gap of over 6 eV were about 1.2 eV off. The work and the dipole are unchecked. About a fifth of the library was added after this comparison: most of its magnets, ordered alloys and semimetals, every crystal of over 24 atoms, and those with Pr, Nd or a noble gas.", "properties": {"valence offset": {"bar": "missed, with a mean error in a change of 0.92 eV, against a bar of 0.35 and 1.76 for predicting no change", "least_change_taken_as_resolved": "0.95 eV"}, "conduction offset": {"bar": "missed, with a mean error in a change of 0.70 eV, against a bar of 0.35 and 1.42 for predicting no change", "least_change_taken_as_resolved": "0.95 eV"}}}, "warnings": ["Only those faces of Te₄O₉ that have small cells were tried, so it may have one of lower energy.", "Nothing tests how far the two crystals would react in time, or whether this interface could be grown. Other faces, endings or oxygen contents can give very different values."], "substrate": {"formula": "BN", "space_group": "P6_3/mmc", "lattice_lengths_A": [2.502, 2.502, 6.471], "face": "(0001)", "cells_in_the_ending": 1, "outer_planes_before_relaxing": "BN, BN at 3.2 Å", "on_the_relaxed_bare_face": "each element's outermost atom lies at a depth of 0.0 Å for B and 0.0 Å for N", "hse06_gap_eV": 5.52, "r2scan_rvv10_gap_without_spin_orbit_coupling_eV": 4.72, "spin_orbit_coupling_included": false, "bare_ionisation_energy_eV": 6.58, "bare_electron_affinity_eV": 1.07}, "film": {"formula": "Te4O9", "space_group": "R-3", "lattice_lengths_A": [9.298, 9.298, 14.438], "face": "(0001)", "cells_in_the_ending": 1, "outer_planes_before_relaxing": "Te₃O₃, O₆ at 0.5 Å, Te at 1.1 Å, Te at 1.6 Å", "on_the_relaxed_bare_face": "each element's outermost atom lies at a depth of 0.0 Å for O and 0.2 Å for Te", "note": "The lattice lengths are the unstrained crystal's, and the bare levels the strained film's.", "hse06_gap_eV": 3.62, "r2scan_rvv10_gap_without_spin_orbit_coupling_eV": 2.86, "spin_orbit_coupling_included": true, "bare_ionisation_energy_eV": 7.36, "bare_electron_affinity_eV": 3.74}, "fit": "1 cell of Te₄O₉(0001) on 13 of BN(0001), with [1-210] along [7-5-20], in 70.5 Å² and 260 atoms; the film is strained by −3.0% and −3.0% in the plane and +2.6% along its normal", "values": {"valence_offset_eV": -0.58, "conduction_offset_eV": -2.48, "work_of_separation_J_per_m2": 0.34, "shortest_distance_across_A": 3.08, "interface_dipole_eV": 0.19, "alignment": "staggered (type II), with the lower conduction edge in Te₄O₉ and the higher valence edge in BN"}, "standard_errors": {}, "definitions": {"valence_offset_eV": "The film's valence edge less the substrate's.", "conduction_offset_eV": "The film's conduction edge less the substrate's.", "work_of_separation_J_per_m2": "The energy to part the interface into two relaxed slabs, with the film still strained.", "shortest_distance_across_A": "The shortest distance between an atom of the substrate and one of the film.", "interface_dipole_eV": "How far joining raises the film's levels against the substrate's, from where a common vacuum level puts them."}, "search": ["the learned potential PET-MAD, with D3's dispersion, relaxed 32 placings, and has a work of separation of 0.43 J/m² for this one", "BN ends, before relaxing and in one cell of its face, in BN, BN at 3.2 Å", "Te₄O₉ ends, before relaxing and in one cell of its face, in Te₃O₃, O₆ at 0.5 Å, Te at 1.1 Å, Te at 1.6 Å"], "other_endings": [], "bonding": "shortest distance across 3.08 Å (O–B, the film's atom first); contacts within 1.17 times their covalent radii and 0.7 Å of both atoms' shortest: none", "structure": {"cell_A": [[-2.502, 8.668, 0.0], [-6.256, -6.501, 0.0], [0.0, 0.0, 50.4]], "symbols": "B N B N B N B N B N B N B N B N B N B N B N B N B N B N B N B N B N B N B N B N B N B N B N B N B N B N B N B N B N B N B N B N B N B N B N B N B N B N B N B N B N B N B N B N B N B N B N B N B N B N B N B N B N B N B N B N B N B N B N B N B N B N B N B N B N B N B N B N B N B N B N B N B N B N B N B N B N B N O O O Te Te Te O O O O O O Te Te O O O O O O Te Te Te O O O O O O Te Te Te O O O O O O Te Te O O O O O O Te Te Te O O O O O O Te Te Te O O O O O O Te Te O O O O O O Te Te Te O O O O O O Te Te Te O O O O O O Te Te O O O O O O Te Te Te O O O", "substrate_atoms": 156, "positions_from_the_learned_potential_A": [[-4.99, -2.89, 6.61], [-3.74, -3.61, 6.61], [-3.76, -3.62, 9.93], [-5.01, -2.9, 9.93], [-5.0, -2.89, 13.3], [-3.75, -3.61, 13.3], [-3.75, -3.61, 16.54], [-5.0, -2.89, 16.54], [-5.04, -2.87, 19.89], [-3.79, -3.59, 19.89], [-3.87, -3.56, 23.22], [-5.12, -2.84, 23.24], [-6.24, -0.72, 6.61], [-4.99, -1.44, 6.61], [-5.01, -1.45, 9.93], [-6.27, -0.73, 9.93], [-6.26, -0.72, 13.3], [-5.0, -1.44, 13.3], [-5.0, -1.44, 16.54], [-6.26, -0.72, 16.54], [-6.28, -0.7, 19.9], [-5.03, -1.43, 19.89], [-5.12, -1.39, 23.26], [-6.37, -0.67, 23.23], [-7.49, 1.44, 6.61], [-6.24, 0.72, 6.61], [-6.27, 0.71, 9.93], [-7.52, 1.44, 9.93], [-7.51, 1.44, 13.3], [-6.26, 0.72, 13.3], [-6.26, 0.72, 16.54], [-7.51, 1.44, 16.54], [-7.54, 1.47, 19.9], [-6.29, 0.74, 19.9], [-6.37, 0.78, 23.25], [-7.62, 1.49, 23.25], [-3.74, -0.72, 6.61], [-2.49, -1.44, 6.61], [-2.51, -1.45, 9.93], [-3.76, -0.73, 9.93], [-3.75, -0.72, 13.3], [-2.5, -1.44, 13.3], [-2.5, -1.44, 16.54], [-3.75, -0.72, 16.54], [-3.78, -0.7, 19.9], [-2.53, -1.43, 19.89], [-2.62, -1.39, 23.2], [-3.87, -0.67, 23.23], [-4.99, 1.44, 6.61], [-3.74, 0.72, 6.61], [-3.76, 0.71, 9.93], [-5.01, 1.44, 9.93], [-5.0, 1.44, 13.3], [-3.75, 0.72, 13.3], [-3.75, 0.72, 16.54], [-5.0, 1.44, 16.54], [-5.04, 1.46, 19.9], [-3.78, 0.74, 19.9], [-3.87, 0.78, 23.25], [-5.12, 1.5, 23.24], [-6.24, 3.61, 6.61], [-4.99, 2.89, 6.61], [-5.01, 2.88, 9.93], [-6.27, 3.6, 9.93], [-6.26, 3.61, 13.3], [-5.0, 2.89, 13.3], [-5.0, 2.89, 16.54], [-6.26, 3.61, 16.54], [-6.29, 3.63, 19.89], [-5.04, 2.91, 19.89], [-5.13, 2.94, 23.21], [-6.37, 3.67, 23.21], [-2.49, 1.44, 6.61], [-1.23, 0.72, 6.61], [-1.26, 0.71, 9.93], [-2.51, 1.44, 9.93], [-2.5, 1.44, 13.3], [-1.25, 0.72, 13.3], [-1.25, 0.72, 16.54], [-2.5, 1.44, 16.54], [-2.54, 1.46, 19.89], [-1.29, 0.74, 19.89], [-1.36, 0.78, 23.25], [-2.62, 1.5, 23.25], [-3.74, 3.61, 6.61], [-2.49, 2.89, 6.61], [-2.51, 2.88, 9.93], [-3.76, 3.6, 9.93], [-3.75, 3.61, 13.3], [-2.5, 2.89, 13.3], [-2.5, 2.89, 16.54], [-3.75, 3.61, 16.54], [-3.79, 3.63, 19.89], [-2.53, 2.91, 19.89], [-2.62, 2.94, 23.23], [-3.87, 3.66, 23.21], [-4.99, 5.78, 6.61], [-3.74, 5.06, 6.61], [-3.76, 5.05, 9.93], [-5.01, 5.77, 9.93], [-5.0, 5.78, 13.3], [-3.75, 5.06, 13.3], [-3.75, 5.06, 16.54], [-5.0, 5.78, 16.54], [-5.04, 5.8, 19.89], [-3.78, 5.08, 19.88], [-3.87, 5.1, 23.2], [-5.12, 5.83, 23.2], [-6.24, -5.06, 6.61], [-7.49, 2.89, 6.61], [-7.52, 2.88, 9.93], [-6.27, -5.07, 9.93], [-6.26, -5.06, 13.3], [-7.51, 2.89, 13.3], [-7.51, 2.89, 16.54], [-6.26, -5.06, 16.54], [-6.29, -5.04, 19.9], [-7.54, 2.91, 19.89], [-7.63, 2.94, 23.25], [-6.37, -5.0, 23.23], [-1.23, 3.61, 6.61], [-6.24, -3.61, 6.61], [-6.27, -3.62, 9.93], [-1.26, 3.6, 9.93], [-1.25, 3.61, 13.3], [-6.26, -3.61, 13.3], [-6.26, -3.61, 16.54], [-1.25, 3.61, 16.54], [-1.28, 3.63, 19.89], [-6.29, -3.59, 19.89], [-6.37, -3.56, 23.25], [-1.37, 3.66, 23.2], [-2.49, 5.78, 6.61], [-7.49, -1.44, 6.61], [-7.52, -1.45, 9.93], [-2.51, 5.77, 9.93], [-2.5, 5.78, 13.3], [-7.51, -1.44, 13.3], [-7.51, -1.44, 16.54], [-2.5, 5.78, 16.54], [-2.53, 5.8, 19.89], [-7.54, -1.42, 19.89], [-7.62, -1.39, 23.2], [-2.62, 5.83, 23.2], [-1.23, -0.72, 6.61], [-2.49, 7.22, 6.61], [-2.51, 7.21, 9.93], [-1.26, -0.73, 9.93], [-1.25, -0.72, 13.3], [-2.5, 7.22, 13.3], [-2.5, 7.22, 16.54], [-1.25, -0.72, 16.54], [-1.28, -0.7, 19.89], [-2.53, 7.24, 19.89], [-2.62, 7.28, 23.23], [-1.37, -0.67, 23.2], [-4.37, 1.34, 43.79], [-4.6, -1.25, 43.79], [-6.72, 0.25, 43.79], [-2.39, 6.97, 43.55], [-3.22, 2.89, 43.55], [-3.84, -3.02, 43.54], [-5.63, -3.69, 43.41], [-8.33, 2.36, 43.41], [-1.74, 1.67, 43.4], [-5.53, 3.76, 42.99], [-1.92, -1.47, 42.99], [-1.99, 4.53, 42.99], [-5.23, 0.11, 42.62], [-6.49, -4.94, 42.19], [-2.27, 6.69, 41.65], [-3.52, 2.92, 41.65], [-3.66, -2.77, 41.64], [-6.03, -1.17, 41.4], [-5.95, 1.45, 41.4], [-3.72, 0.06, 41.41], [-5.52, 3.3, 41.13], [-2.33, -1.23, 41.12], [-1.59, 4.77, 41.13], [-1.14, 0.37, 41.01], [-7.06, -3.56, 41.02], [-5.0, -5.15, 41.02], [-3.07, 6.35, 38.79], [-3.42, 3.78, 38.79], [-5.46, 5.37, 38.8], [-4.93, -3.11, 38.65], [-8.17, 1.46, 38.64], [-2.6, 1.98, 38.65], [-4.39, 1.35, 38.44], [-4.58, -1.25, 38.45], [-6.74, 0.22, 38.44], [-1.89, 0.07, 38.09], [-6.93, -2.78, 38.1], [-6.89, 3.04, 38.09], [-3.98, 5.17, 37.63], [-5.24, 0.11, 37.24], [-4.85, -3.49, 36.79], [-8.54, 1.56, 36.77], [-2.33, 2.25, 36.78], [-4.83, 3.92, 36.43], [-2.13, -2.15, 36.43], [-2.48, 5.05, 36.43], [-1.78, -0.29, 36.22], [-7.3, -2.68, 36.23], [-6.62, 3.3, 36.23], [-6.16, -1.07, 36.08], [-5.79, 1.5, 36.07], [-3.76, -0.1, 36.08], [-5.57, -3.76, 33.85], [-8.42, 2.34, 33.86], [-1.71, 1.76, 33.86], [-3.68, 1.95, 33.71], [-4.42, -2.15, 33.7], [-7.6, 0.53, 33.71], [-3.13, 6.41, 33.5], [-3.33, 3.81, 33.51], [-5.49, 5.28, 33.5], [-6.9, -1.37, 33.15], [-5.68, 2.27, 33.16], [-3.14, -0.58, 33.16], [-6.49, -4.95, 32.69], [-3.99, 5.17, 32.3], [-3.59, 1.57, 31.85], [-4.79, -2.05, 31.84], [-7.34, 0.8, 31.84], [-1.08, 0.31, 31.49], [-0.88, 2.91, 31.49], [-4.98, -5.06, 31.49], [-6.79, -1.73, 31.28], [-6.05, 2.37, 31.29], [-2.86, -0.32, 31.29], [-4.91, 3.99, 31.14], [-4.54, 6.55, 31.13], [-2.5, 4.96, 31.14], [-4.31, 1.29, 28.89], [-4.67, -1.28, 28.89], [-6.72, 0.32, 28.89], [-2.44, 7.05, 28.84], [-3.12, 2.89, 28.84], [-3.88, -3.1, 28.84], [-5.68, -3.67, 28.52], [-8.27, 2.38, 28.52], [-1.73, 1.61, 28.53], [-5.71, 3.63, 28.32], [-1.95, -1.24, 28.32], [-1.79, 4.44, 28.32], [-5.23, 0.11, 27.71], [-6.48, -4.95, 27.31], [-2.47, 6.57, 26.97], [-3.52, 3.14, 26.97], [-3.46, -2.89, 26.97], [-6.12, -1.11, 26.49], [-5.86, 1.49, 26.49], [-3.73, -0.04, 26.49], [-5.56, 3.39, 26.43], [-2.22, -1.24, 26.42], [-1.65, 4.68, 26.43], [-1.09, 0.33, 26.13], [-7.08, -3.58, 26.14], [-4.99, -5.1, 26.14]], "relaxed_positions_A": [[-4.99, -2.89, 6.61], [-3.74, -3.61, 6.61], [-3.76, -3.62, 9.93], [-5.01, -2.9, 9.93], [-5.0, -2.89, 13.3], [-3.75, -3.61, 13.3], [-3.75, -3.61, 16.54], [-5.0, -2.89, 16.54], [-5.05, -2.87, 19.85], [-3.8, -3.59, 19.85], [-3.86, -3.56, 23.14], [-5.11, -2.84, 23.16], [-6.24, -0.72, 6.61], [-4.99, -1.44, 6.61], [-5.01, -1.45, 9.93], [-6.27, -0.73, 9.93], [-6.26, -0.72, 13.3], [-5.0, -1.44, 13.3], [-5.0, -1.44, 16.54], [-6.26, -0.72, 16.54], [-6.3, -0.7, 19.85], [-5.05, -1.42, 19.85], [-5.11, -1.4, 23.17], [-6.36, -0.67, 23.16], [-7.49, 1.44, 6.61], [-6.24, 0.72, 6.61], [-6.27, 0.71, 9.93], [-7.52, 1.44, 9.93], [-7.51, 1.44, 13.3], [-6.26, 0.72, 13.3], [-6.26, 0.72, 16.54], [-7.51, 1.44, 16.54], [-7.55, 1.47, 19.85], [-6.3, 0.74, 19.85], [-6.36, 0.77, 23.17], [-7.61, 1.5, 23.16], [-3.74, -0.72, 6.61], [-2.49, -1.44, 6.61], [-2.51, -1.45, 9.93], [-3.76, -0.73, 9.93], [-3.75, -0.72, 13.3], [-2.5, -1.44, 13.3], [-2.5, -1.44, 16.54], [-3.75, -0.72, 16.54], [-3.8, -0.7, 19.85], [-2.55, -1.42, 19.85], [-2.61, -1.39, 23.12], [-3.86, -0.67, 23.16], [-4.99, 1.44, 6.61], [-3.74, 0.72, 6.61], [-3.76, 0.71, 9.93], [-5.01, 1.44, 9.93], [-5.0, 1.44, 13.3], [-3.75, 0.72, 13.3], [-3.75, 0.72, 16.54], [-5.0, 1.44, 16.54], [-5.05, 1.47, 19.85], [-3.8, 0.74, 19.85], [-3.86, 0.77, 23.17], [-5.11, 1.5, 23.16], [-6.24, 3.61, 6.61], [-4.99, 2.89, 6.61], [-5.01, 2.88, 9.93], [-6.27, 3.6, 9.93], [-6.26, 3.61, 13.3], [-5.0, 2.89, 13.3], [-5.0, 2.89, 16.54], [-6.26, 3.61, 16.54], [-6.3, 3.63, 19.85], [-5.05, 2.91, 19.85], [-5.11, 2.94, 23.13], [-6.36, 3.66, 23.13], [-2.49, 1.44, 6.61], [-1.23, 0.72, 6.61], [-1.26, 0.71, 9.93], [-2.51, 1.44, 9.93], [-2.5, 1.44, 13.3], [-1.25, 0.72, 13.3], [-1.25, 0.72, 16.54], [-2.5, 1.44, 16.54], [-2.55, 1.47, 19.85], [-1.29, 0.74, 19.84], [-1.36, 0.78, 23.16], [-2.61, 1.49, 23.16], [-3.74, 3.61, 6.61], [-2.49, 2.89, 6.61], [-2.51, 2.88, 9.93], [-3.76, 3.6, 9.93], [-3.75, 3.61, 13.3], [-2.5, 2.89, 13.3], [-2.5, 2.89, 16.54], [-3.75, 3.61, 16.54], [-3.8, 3.63, 19.85], [-2.55, 2.91, 19.85], [-2.61, 2.94, 23.14], [-3.86, 3.66, 23.14], [-4.99, 5.78, 6.61], [-3.74, 5.06, 6.61], [-3.76, 5.05, 9.93], [-5.01, 5.77, 9.93], [-5.0, 5.78, 13.3], [-3.75, 5.06, 13.3], [-3.75, 5.06, 16.54], [-5.0, 5.78, 16.54], [-5.05, 5.8, 19.84], [-3.8, 5.08, 19.85], [-3.86, 5.11, 23.12], [-5.11, 5.83, 23.13], [-6.24, -5.06, 6.61], [-7.49, 2.89, 6.61], [-7.52, 2.88, 9.93], [-6.27, -5.07, 9.93], [-6.26, -5.06, 13.3], [-7.51, 2.89, 13.3], [-7.51, 2.89, 16.54], [-6.26, -5.06, 16.54], [-6.3, -5.03, 19.85], [-7.55, 2.91, 19.85], [-7.62, 2.94, 23.16], [-6.36, -5.01, 23.14], [-1.23, 3.61, 6.61], [-6.24, -3.61, 6.61], [-6.27, -3.62, 9.93], [-1.26, 3.6, 9.93], [-1.25, 3.61, 13.3], [-6.26, -3.61, 13.3], [-6.26, -3.61, 16.54], [-1.25, 3.61, 16.54], [-1.29, 3.63, 19.85], [-6.3, -3.59, 19.84], [-6.36, -3.57, 23.16], [-1.36, 3.66, 23.13], [-2.49, 5.78, 6.61], [-7.49, -1.44, 6.61], [-7.52, -1.45, 9.93], [-2.51, 5.77, 9.93], [-2.5, 5.78, 13.3], [-7.51, -1.44, 13.3], [-7.51, -1.44, 16.54], [-2.5, 5.78, 16.54], [-2.55, 5.8, 19.85], [-7.55, -1.42, 19.85], [-7.61, -1.39, 23.12], [-2.61, 5.83, 23.13], [-1.23, -0.72, 6.61], [-2.49, 7.22, 6.61], [-2.51, 7.21, 9.93], [-1.26, -0.73, 9.93], [-1.25, -0.72, 13.3], [-2.5, 7.22, 13.3], [-2.5, 7.22, 16.54], [-1.25, -0.72, 16.54], [-1.29, -0.7, 19.85], [-2.55, 7.25, 19.85], [-2.61, 7.28, 23.14], [-1.36, -0.67, 23.13], [-4.35, 1.33, 43.83], [-4.58, -1.25, 43.83], [-6.71, 0.24, 43.83], [-2.37, 6.96, 43.59], [-3.2, 2.88, 43.59], [-3.82, -3.02, 43.59], [-5.61, -3.7, 43.45], [-8.32, 2.35, 43.45], [-1.72, 1.66, 43.45], [-5.51, 3.76, 43.03], [-1.91, -1.47, 43.03], [-1.97, 4.53, 43.03], [-5.22, 0.11, 42.66], [-6.47, -4.95, 42.24], [-2.25, 6.68, 41.69], [-3.51, 2.92, 41.69], [-3.64, -2.78, 41.69], [-6.02, -1.18, 41.45], [-5.93, 1.44, 41.45], [-3.7, 0.06, 41.45], [-5.5, 3.29, 41.17], [-2.32, -1.24, 41.16], [-1.57, 4.77, 41.17], [-1.13, 0.36, 41.06], [-7.04, -3.56, 41.06], [-4.98, -5.15, 41.06], [-3.05, 6.35, 38.83], [-3.4, 3.78, 38.84], [-5.44, 5.36, 38.84], [-4.91, -3.11, 38.7], [-8.15, 1.46, 38.69], [-2.58, 1.97, 38.69], [-4.37, 1.35, 38.48], [-4.56, -1.25, 38.49], [-6.72, 0.21, 38.48], [-1.87, 0.07, 38.13], [-6.91, -2.79, 38.14], [-6.87, 3.03, 38.14], [-3.97, 5.16, 37.67], [-5.22, 0.1, 37.28], [-4.83, -3.49, 36.83], [-8.52, 1.55, 36.82], [-2.31, 2.24, 36.82], [-4.81, 3.92, 36.47], [-2.11, -2.15, 36.47], [-2.46, 5.04, 36.47], [-1.77, -0.29, 36.26], [-7.28, -2.69, 36.27], [-6.6, 3.29, 36.27], [-6.14, -1.07, 36.12], [-5.77, 1.49, 36.11], [-3.74, -0.1, 36.12], [-5.56, -3.77, 33.89], [-8.41, 2.33, 33.9], [-1.69, 1.75, 33.9], [-3.66, 1.94, 33.76], [-4.4, -2.16, 33.75], [-7.59, 0.53, 33.75], [-3.12, 6.41, 33.55], [-3.31, 3.8, 33.55], [-5.47, 5.27, 33.54], [-6.88, -1.38, 33.19], [-5.66, 2.27, 33.2], [-3.12, -0.58, 33.2], [-6.47, -4.95, 32.74], [-3.97, 5.16, 32.34], [-3.58, 1.57, 31.89], [-4.77, -2.06, 31.88], [-7.32, 0.8, 31.88], [-1.06, 0.3, 31.53], [-0.86, 2.91, 31.53], [-4.97, -5.07, 31.54], [-6.77, -1.74, 31.32], [-6.03, 2.37, 31.33], [-2.85, -0.32, 31.33], [-4.89, 3.98, 31.18], [-4.52, 6.55, 31.17], [-2.49, 4.95, 31.18], [-4.29, 1.28, 28.93], [-4.66, -1.28, 28.92], [-6.7, 0.31, 28.92], [-2.41, 7.03, 28.83], [-3.12, 2.87, 28.83], [-3.86, -3.1, 28.83], [-5.65, -3.69, 28.56], [-8.27, 2.37, 28.56], [-1.71, 1.61, 28.56], [-5.66, 3.66, 28.3], [-1.91, -1.28, 28.3], [-1.81, 4.43, 28.3], [-5.22, 0.1, 27.75], [-6.46, -4.96, 27.35], [-2.39, 6.57, 26.97], [-3.52, 3.08, 26.97], [-3.48, -2.85, 26.97], [-6.08, -1.13, 26.55], [-5.85, 1.47, 26.55], [-3.71, -0.03, 26.55], [-5.55, 3.36, 26.42], [-2.23, -1.23, 26.42], [-1.61, 4.68, 26.42], [-1.09, 0.34, 26.19], [-7.07, -3.59, 26.2], [-4.97, -5.12, 26.19]], "largest_force_eV_per_A": 0.032}, "run_times": ["structure search with the learned potential PET-MAD and D3 (260 atoms): 1,397 s on 16 vCPUs (AMD EPYC).", "r²SCAN+rVV10 potentials and edges of a bulk crystal in our DFT code, 2 runs (4 to 26 atoms): 3 to 13 s each on 16 vCPUs (AMD EPYC).", "HSE06 band edges of a bulk crystal in our DFT code (4 atoms): 4 s on 16 vCPUs (AMD EPYC).", "HSE06 band edges of a bulk crystal in our DFT code (26 atoms): 14 s on 60 vCPUs (Intel Xeon).", "r²SCAN+rVV10 relaxation of a slab in our DFT code, 3 runs (104 to 260 atoms): 37 to 564 s each on 16 vCPUs (AMD EPYC, Intel Xeon).", "r²SCAN+rVV10 single point of a slab in our DFT code, 3 runs (104 to 260 atoms): 123 to 753 s each on 16 vCPUs (AMD EPYC, Intel Xeon)."]}